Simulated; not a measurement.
{"title": "Diffusion of Au through ZrC, as an interstitial", "series": ["Au in conducting carbides, between the sites", "Guests in ZrC, between the sites"], "method": "Plane-wave PAW DFT in our DFT code, in a neutral periodic cell of the ideal crystal, of fixed size, at 0 K, with no zero-point energy or spin–orbit coupling. The learned potential PET-OMat-S 1.0 proposed starting structures, and gives none of the values. r²SCAN relaxed them with quicker settings: a 2×2×2 k-mesh, a smearing of 0.2 eV, coarser grids, larger cores for a host's late metals, and plane waves that fade out around 390 eV. r²SCAN's energies are single points at those structures, on a 5×5×5 mesh (interpolated from a coarser one) with that cutoff at 450 eV and a search for lower electronic and magnetic states, and are extrapolated from a smearing of 0.1 eV to none. PBEsol, RPBE and optB86b-vdW gave single points on the coarse mesh, with spin only where r²SCAN has moments and with those structures stretched to each one's own lattice, and take r²SCAN's correction for the mesh.", "search": "The potential found 11 forms and tried 56 paths between them. r²SCAN then made 12 relaxations, screened the saddles that could matter by single points, and made 4 climbing-image elastic bands, from bent starts. No saddle's vibrations were calculated. The search lets the guest push out a host atom that stays near, but adds no other defect to the ideal crystal. This is diffusion through the perfect lattice, while in a real film grain boundaries are often much faster.", "definitions": "The migration barrier is the highest saddle of the lowest path found on which the guest can travel without end, over the defect's lowest form. The highest saddle over the guest's own element is the solution energy plus the barrier. The guest comes from face-centred cubic Au. The host's formation energy takes its carbon from diamond. A relaxation volume is by how much the defect would swell a free crystal, and directions are on the conventional cell's three axes.", "known_errors": "Interstitials' barriers in compounds haven't been checked against measurements. In tests, a final mesh 1.6 times as dense moved 9 barriers by 0.01 eV on average (0.4% of their size, and 0.03 eV at most), and 21 vacancies' formation energies by 0.03 eV on average (1.4% of their size, and 0.13 eV at most). Cells of twice the size moved 14 barriers by 0.09 eV on average (3.0% of their size, and 0.39 eV at most), and 12 vacancies' formation energies by 0.07 eV on average (2.3% of their size, and 0.29 eV at most). VASP in our DFT code's place moved 7 barriers by 0.01 eV on average (0.3% of their size, and 0.02 eV at most), and 4 vacancies' formation energies by 0.01 eV on average (0.3% of their size, and 0.02 eV at most). The search can miss a lower path or form. Of 53 routes that a test searched again, twice as hard and with other potentials, 4 ended with a saddle or a resting form over 0.1 eV lower, and 2 with one that much higher, by up to 23% of the barrier. ", "host": {"name": "ZrC", "structure": "rock salt", "space_group": "Fm-3m (225)", "r²SCAN lattice constants, Å": [4.712, 4.712, 4.712], "r²SCAN bulk modulus, GPa": 230, "supercell": "128 sites, at least 13.33 Å from their images", "formation energy, eV per atom": {"r²SCAN": -1.06, "PBEsol": -0.93, "RPBE": -0.92, "optB86b-vdW": -0.99}, "r²SCAN mean Bader charges, e": {"Zr": 2.0, "C": -2.0}, "r²SCAN chemical potentials, in eV from the pure elements'": {"Zr-rich (where C vacancies cost nothing)": {"Zr": -0.98, "C": -1.14}, "C-rich": {"Zr": -2.13, "C": 0.0}}}, "values": {"migration barrier, eV": {"r²SCAN": 3.22, "PBEsol": 3.07, "RPBE": 3.18, "optB86b-vdW": 3.18}, "solution energy, eV": {"r²SCAN": 6.5, "PBEsol": 6.81, "RPBE": 6.4, "optB86b-vdW": 6.68}, "highest saddle over the guest's own element, eV": {"r²SCAN": 9.72, "PBEsol": 9.87, "RPBE": 9.58, "optB86b-vdW": 9.86}, "directions": "That barrier is for travel in all three dimensions.", "with the guest never resting on a host atom's site": {"lowest such form over the lowest of all, eV": {"r²SCAN": 2.6, "PBEsol": 2.49, "RPBE": 2.59, "optB86b-vdW": 2.63}, "migration barrier from that form, eV": {"r²SCAN": 0.62, "PBEsol": 0.57, "RPBE": 0.59, "optB86b-vdW": 0.55}}, "agreement": "r²SCAN, PBEsol, RPBE and optB86b-vdW put the migration barrier from 3.07 to 3.22 eV, a spread of 5% of r²SCAN's value."}, "rates": {"about": "Each is log₁₀ of a rate in s⁻¹, as ν exp(−E/kT) with that functional's energy. ν is 1.6 THz, the frequency in a sine-shaped well of the limiting hop's r²SCAN height, length and mass. That leaves out the entropy and the number of equivalent hops, which can add two or more decades, and an error of 0.1 eV is 0.75 decades at 400 °C.", "one interstitial's passages over the highest saddle": {"100 °C": {"r²SCAN": -31.3, "PBEsol": -29.2, "RPBE": -30.7, "optB86b-vdW": -30.7}, "400 °C": {"r²SCAN": -11.9, "PBEsol": -10.7, "RPBE": -11.6, "optB86b-vdW": -11.6}, "800 °C": {"r²SCAN": -2.9, "PBEsol": -2.2, "RPBE": -2.7, "optB86b-vdW": -2.7}}}, "the lowest form, in r²SCAN": {"form": "The guest is on a site of C, 0.12 Å from its centre. Empty or shared site: C (3.2 Å from the guest). An atom of C (2.7 Å from the guest) lies off the sites, 1.26 Å from an atom of C. An atom of C (3.6 Å from the guest) lies off the sites, 1.26 Å from an atom of C.", "guest's nearest atoms' distances, Å": {"Zr": [2.6, 2.6, 2.6, 2.62, 2.65, 2.67], "C": [2.67, 3.28, 3.29, 3.3, 3.31, 3.35]}, "guest's Bader charge, e": -1.03, "guest's Bader volume, Å³": 20.7, "guest's moment, μB": 0.0, "relaxation volume, Å³": 28.7, "atoms around the guest (x y z from it, Å)": "Zr 2.59 0.00 0.14; Zr -0.10 2.60 0.09; Zr -0.10 -2.60 0.09; Zr -0.43 -0.01 -2.59; Zr -0.09 0.00 2.64; Zr -2.67 0.00 0.09; C 1.58 0.01 -2.16; C 2.29 2.36 0.08; C 2.29 -2.36 0.08; C -0.13 -2.38 -2.28; C -0.13 2.39 -2.29; C 2.30 0.00 2.43; C -0.08 2.36 2.44; C -0.08 -2.37 2.44; C -2.45 -2.37 0.09; C -2.45 2.37 0.09; C -2.59 0.00 -2.26; C -2.43 0.00 2.44"}, "the highest saddle, in r²SCAN": {"on a hop in which": "the guest moves 2.35 Å", "guest's nearest atoms' distances, Å": {"C": [2.01, 2.01], "Zr": [2.32, 2.32]}, "guest's Bader charge, e": -0.38, "guest's Bader volume, Å³": 16.0, "guest's moment, μB": 0.0, "relaxation volume, Å³": 28.9, "atoms around the guest (x y z from it, Å)": "C 0.00 1.42 -1.42; C 0.00 -1.42 1.42; Zr 0.00 -1.64 -1.63; Zr 0.00 1.63 1.64; Zr 2.32 1.20 -1.20; Zr -2.32 1.20 -1.20; Zr 2.32 -1.21 1.21; Zr -2.32 -1.21 1.21; C -2.34 -1.25 -1.24; C 2.34 1.24 1.25; C 2.34 -1.25 -1.25; C -2.34 1.25 1.25"}, "path": {"about": "Energies here are r²SCAN's with the quicker settings, over form A, which is the lowest with the final ones. These hops can be repeated without end, and each round advances the guest by 2.36 Å along [0 1 0] on average.", "forms": {"A": {"energy, eV": 0.0, "form": "The guest is on a site of C, 0.12 Å from its centre. Empty or shared site: C (3.2 Å from the guest). An atom of C (2.7 Å from the guest) lies off the sites, 1.26 Å from an atom of C. An atom of C (3.6 Å from the guest) lies off the sites, 1.26 Å from an atom of C."}, "B": {"energy, eV": 2.61, "form": "The guest lies off the sites, 2.03 Å from the nearest."}}, "hops": [{"from": "B", "to": "B", "in which": "the guest moves 2.35 Å", "top, eV": 3.2}]}, "run_times": ["r²SCAN relaxation of the perfect supercell, in our DFT code (128 atoms): 56 s on 16 vCPUs (AMD EPYC).", "r²SCAN single points at the full cutoff, on the fine mesh with a search for lower electronic states, and on the coarse mesh, in our DFT code (128 atoms): 455 s on 16 vCPUs (AMD EPYC).", "single points in PBEsol, RPBE, optB86b-vdW, in our DFT code (128 atoms): 121 s on 8 vCPUs (AMD EPYC).", "relaxations of a reference crystal or molecule in each functional, in our DFT code, 8 runs (1 to 8 atoms): 5 to 15 s each on 8 vCPUs (AMD EPYC, Intel Xeon).", "a search for forms and paths with the learned potential PET-OMat-S 1.0, which only proposes structures, 2 runs (129 atoms): 1,648 to 2,037 s each on 8 vCPUs (AMD EPYC, Intel Xeon).", "a stretch of the search for the lowest path, which is many r²SCAN relaxations and elastic bands, in our DFT code (129 atoms): 107 s on one H100.", "r²SCAN single points at the full cutoff, on the fine mesh with a search for lower electronic states, and on the coarse mesh, in our DFT code, 3 runs (129 atoms): 28 to 38 s each on one H100.", "single points in PBEsol, RPBE, optB86b-vdW, in our DFT code (129 atoms): 19 s on one H100."]}